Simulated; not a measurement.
{"formula": "Ti5Ge3O", "space_group": "P6_3/mcm", "property": "phonon spectrum", "method": {"name": "harmonic phonons by finite displacements in r²SCAN", "program": "The DFT code for the forces and phonopy 4.13 for the interpolation, with our own scripts for the force constants and sums", "known_error": "In our tests on crystals that r²SCAN makes metals without moments, the entropy at 298 K was typically 2% from the measured one and at worst 13% too low (13 crystals), the highest optical frequency at Γ, without any longitudinal shift, typically 4% and at worst 14% (14), and the zone's boundary wasn't tested."}, "notes": ["The force constants are from frozen waves at 4 distinct wavevectors, on a superlattice that is at least 10 Å across.", "The electrons are smeared by 0.15 eV, which weakens any anomaly that comes from the Fermi surface.", "The sums over the modes are given whether or not the crystal survives to each temperature, and leave out anharmonicity, thermal expansion and the electrons' part.", "The k-points can move a metal's low modes far: in our tests a denser mesh raised one by half in one metal, and made a large imaginary one real in another.", "An instability that the Fermi surface causes between the calculated wavevectors could be missed, as could a weak one to a uniform strain.", "The Debye temperature is that of a Debye spectrum with the same mean frequency, and can lie far from the usual one, which rests on the sound waves.", "The dispersion's lines are in the reciprocal axes of the conventional cell, and run from Γ up to the wave that doubles the primitive cell. A point with * is interpolated, which is least sure for the lowest branches, and can make a real mode imaginary."], "structure": {"cell": {"a": 7.499, "c": 5.211}, "sites": [["Ti", "4d", "1/3", "2/3", 0], ["Ti", "6g", 0.2352, 0, 0.25], ["Ge", "6g", 0.5956, 0, 0.25], ["O", "2b", 0, 0, 0]], "relaxed_in": "r²SCAN", "starting_structure": "a guess, made by putting other elements into another crystal's structure, and relaxing or resizing it with learned potentials"}, "values": {"has_imaginary_modes": false, "highest_frequency_cm-1": 514, "optical_frequencies_at_gamma_cm-1": [111, 111, 136, 136, 139, 139, 146, 146, 159, 173, 173, 176, 179, 181, 204, 209, 209, 210, 214, 214, 225, 231, 231, 231, 231, 236, 242, 270, 270, 274, 278, 279, 281, 281, 282, 282, 294, 294, 294, 299, 310, 310, 322, 322, 326, 326, 377, 390, 390, 394, 514], "frequencies_at_zone_boundary_cm-1": {"M": [84, 94, 100, 109, 111, 129, 140, 145, 150, 151, 151, 164, 164, 166, 175, 178, 186, 194, 202, 205, 207, 207, 213, 225, 225, 234, 236, 239, 239, 241, 254, 264, 269, 272, 280, 280, 284, 285, 285, 287, 288, 294, 300, 307, 310, 324, 327, 328, 337, 386, 386, 390, 390, 514], "A": [119, 119, 119, 119, 131, 131, 131, 131, 155, 155, 169, 169, 170, 170, 170, 170, 181, 181, 181, 181, 189, 189, 194, 194, 223, 223, 223, 223, 263, 263, 282, 282, 282, 282, 289, 289, 290, 290, 290, 290, 307, 307, 318, 318, 318, 318, 324, 324, 361, 361, 361, 361, 418, 418], "L": [121, 121, 128, 128, 134, 134, 149, 149, 154, 154, 162, 162, 170, 170, 172, 172, 177, 177, 192, 192, 193, 193, 210, 210, 211, 211, 232, 232, 258, 258, 267, 267, 281, 281, 283, 283, 290, 290, 291, 291, 298, 298, 315, 315, 325, 325, 329, 329, 360, 360, 360, 360, 419, 419]}, "dispersion_cm-1": {"(ζ, 0, 0)": {"ζ = 0": [0, 0, 0, 111, 111, 136, 136, 139, 139, 146, 146, 159, 173, 173, 176, 179, 181, 204, 209, 209, 210, 214, 214, 225, 231, 231, 231, 231, 236, 242, 270, 270, 274, 278, 279, 281, 281, 282, 282, 294, 294, 295, 299, 310, 310, 322, 322, 326, 326, 377, 390, 390, 394, 514], "ζ = 1/4*": [51, 52, 90, 106, 116, 129, 137, 140, 142, 151, 156, 162, 163, 168, 176, 179, 185, 188, 196, 209, 209, 212, 223, 229, 232, 233, 238, 239, 241, 241, 257, 262, 274, 275, 276, 280, 283, 286, 286, 288, 294, 297, 299, 300, 302, 324, 326, 331, 333, 381, 389, 390, 392, 514], "ζ = 1/2": [84, 94, 100, 109, 111, 129, 140, 145, 150, 151, 151, 164, 164, 166, 175, 178, 186, 194, 202, 205, 207, 207, 213, 225, 225, 234, 236, 239, 239, 241, 254, 264, 269, 272, 280, 280, 284, 285, 285, 287, 288, 294, 300, 307, 310, 324, 327, 328, 337, 386, 386, 390, 390, 514]}, "(ζ, ζ, 0)": {"ζ = 0": [0, 0, 0, 111, 111, 136, 136, 139, 139, 146, 146, 159, 173, 173, 176, 179, 181, 204, 209, 209, 210, 214, 214, 225, 231, 231, 231, 231, 236, 242, 270, 270, 274, 278, 279, 281, 281, 282, 282, 294, 294, 295, 299, 310, 310, 322, 322, 326, 326, 377, 390, 390, 394, 514], "ζ = 1/3*": [96, 100, 100, 107, 125, 125, 135, 136, 136, 152, 152, 170, 182, 182, 183, 183, 184, 192, 202, 202, 204, 205, 205, 223, 223, 228, 228, 236, 236, 242, 251, 264, 276, 276, 277, 277, 286, 286, 286, 288, 288, 293, 296, 315, 315, 318, 331, 332, 332, 386, 386, 390, 390, 514], "ζ = 1/2": [84, 94, 100, 109, 111, 129, 140, 145, 150, 151, 151, 164, 164, 166, 175, 178, 186, 194, 202, 205, 207, 207, 213, 225, 225, 234, 236, 239, 239, 241, 254, 264, 269, 272, 280, 280, 284, 285, 285, 287, 288, 294, 300, 307, 310, 324, 327, 328, 337, 386, 386, 390, 390, 514]}, "(0, 0, ζ)": {"ζ = 0": [0, 0, 0, 111, 111, 136, 136, 139, 139, 146, 146, 159, 173, 173, 176, 179, 181, 204, 209, 209, 210, 214, 214, 225, 231, 231, 231, 231, 236, 242, 270, 270, 274, 278, 279, 281, 281, 282, 282, 294, 294, 295, 299, 310, 310, 322, 322, 326, 326, 377, 390, 390, 394, 514], "ζ = 1/4*": [68, 68, 104, 118, 118, 130, 130, 145, 145, 153, 153, 164, 172, 173, 173, 174, 181, 183, 192, 192, 200, 209, 209, 221, 221, 224, 229, 229, 247, 260, 273, 273, 275, 280, 282, 282, 287, 287, 289, 294, 302, 302, 303, 303, 323, 323, 336, 336, 336, 356, 371, 382, 382, 487], "ζ = 1/2": [119, 119, 119, 119, 131, 131, 131, 131, 155, 155, 169, 169, 170, 170, 170, 170, 181, 181, 181, 181, 189, 189, 194, 194, 223, 223, 223, 223, 263, 263, 282, 282, 282, 282, 289, 289, 290, 290, 290, 290, 307, 307, 318, 318, 318, 318, 324, 324, 361, 361, 361, 361, 418, 418]}}, "density_of_states": {"bin_width_cm-1": 40, "percent_of_modes": [0, 1, 5, 14, 18, 15, 13, 17, 10, 6, 0, 1, 1]}, "mean_frequency_cm-1": 239, "mean_frequency_by_element_cm-1": {"Ti": 241, "Ge": 195, "O": 362}, "debye_temperature_of_the_mean_frequency_K": 459, "widest_gap_cm-1": 0, "zero_point_energy_meV_per_atom": 44.5, "vibrational_free_energy_meV_per_atom": {"50 K": 44, "100 K": 43, "200 K": 31, "298 K": 10, "600 K": -95, "1000 K": -292}, "vibrational_entropy_J_per_K_mol_atoms": {"50 K": 1.0, "100 K": 5.5, "200 K": 16.2, "298 K": 24.6, "600 K": 40.9, "1000 K": 53.4}, "isochoric_heat_capacity_J_per_K_mol_atoms": {"50 K": 3.0, "100 K": 11.0, "200 K": 19.4, "298 K": 22.1, "600 K": 24.2, "1000 K": 24.7}, "isochoric_specific_heat_at_298_K_J_per_g_K": 0.421, "mean_on_site_force_constant_N_per_m": {"Ti": 177, "Ge": 183, "O": 129}, "rms_displacement_along_one_axis_at_298_K_Å": {"Ti": 0.064, "Ge": 0.064, "O": 0.074}, "rms_displacement_along_one_axis_at_0_K_Å": {"Ti": 0.04, "Ge": 0.037, "O": 0.056}, "rms_displacement_by_axis_at_298_K_Å": {"Ti": {"c": 0.068, "perpendicular to c": 0.062}, "Ge": {"c": 0.074, "perpendicular to c": 0.059}, "O": {"c": 0.068, "perpendicular to c": 0.076}}}, "ground_state": {"method": "r²SCAN", "program": "dft", "energy_above_hull_meV_per_atom": 0, "magnetic_order": "none"}, "notes_on_the_results": {"notes": ["The zone's boundary is listed only where a wave doubles the cell. The softest mode there has 58% of its kinetic energy on Ge and 42% on Ti, and moves the atoms mostly along c. Ge moves furthest.", "The spectrum has no gap wider than 6 cm⁻¹."]}, "run_times": {"this_property": ["r²SCAN single point (18 atoms, 288 k-points): 48 s on 4 vCPUs (Intel Xeon).", "r²SCAN single point, 29 runs: from 33 s (18 atoms, 288 k-points) to 6.1 min (36 atoms, 144 k-points) on 16 vCPUs, summing to 66 min.", "phonopy, phonon spectrum and thermal properties from given force constants (18 atoms): 2 s on 4 vCPUs (AMD EPYC).", "phonopy, phonon density of states from given force constants (18 atoms): 1 s on 4 vCPUs (AMD EPYC).", "phonopy, phonon dispersion from given force constants (18 atoms): 2 s on 4 vCPUs (AMD EPYC).", "Together these used 18 vCPU-hours."]}}